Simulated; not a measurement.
{"series": "Pairs of Al on a site of Zr with a defect on a site of O in monoclinic ZrO2, at the charge +1", "what_changes": "the partner", "about": "These values are gathered from the members' own records, and the series may have further members that aren't given here. A pair of members is compared in the methods that have both. The methods disagree on it if two put it in opposite orders, each by more than any stated margin, and it's otherwise too close to tell if one is within that margin. Signs are counted likewise. A percentage is null where the mean size is within the margin. Agreement between methods doesn't show that they're right.", "quantities": [{"quantity": "the relaxation volume with the Fermi level tied to the conduction band's edge, in Å³", "methods_and_checks": ["Plane-wave PAW DFT, from supercells' stresses, with each method on its own lattice. Against measurements, and as a share of their mean size, HSE06 missed the volumes of 12 dopants in Si, Ge, GaAs and diamond by 20% on average, the pressure shifts of 16 levels in Si, Ge, GaAs and InP by 19%, and the traceless dipoles of 6 defects in Si and diamond by 26%, with every clear sign right. Most of those levels' shifts are largely the band's own. No other host was checked, and so no oxide or nitride."], "members": [{"member": "C on a site of O", "HSE06": -1.1, "DD-r²SCAN": -0.6, "r²SCAN": -0.4}, {"member": "a vacancy of O", "HSE06": -4.2, "DD-r²SCAN": -3.2, "r²SCAN": -3.3}], "agreement": {"margin": 0.7, "all methods": {"on_each_member's_sign": {"agree": 1, "disagree": 0, "too_close_to_tell": 1}, "on_each_pair's_order": {"agree": 1, "disagree": 0}}, "DD-r²SCAN against HSE06": {"on_each_member's_sign": {"agree": 1, "disagree": 0, "too_close_to_tell": 1}, "on_each_pair's_order": {"agree": 1, "disagree": 0}, "mean_difference": 0.75, "mean_absolute_difference_as_percent_of_the_mean_size": 28.3, "mean_absolute_difference_in_changes_between_members_as_percent_of_their_mean_size": 16.1}, "r²SCAN against HSE06": {"on_each_member's_sign": {"agree": 1, "disagree": 0, "too_close_to_tell": 1}, "on_each_pair's_order": {"agree": 1, "disagree": 0}, "mean_difference": 0.8, "mean_absolute_difference_as_percent_of_the_mean_size": 30.2, "mean_absolute_difference_in_changes_between_members_as_percent_of_their_mean_size": 6.5}}}]}